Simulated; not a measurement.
{"reaction": "Mo((CH3)3CN)2(N(CH3)2)2 + SiH4 → MoH(SiH3NC(CH3)3)((CH3)3CN)(N(CH3)2)2", "what": "Addition in the gas: the Si–H bond of SiH4 adds across Mo=(CH3)3CN, with H going to Mo.", "abbreviations": {"(CH3)3CN": "tert-butylimido, bound by N"}, "about": "One reaction of two uncharged molecules in the gas. The first is a precursor for atomic layer or chemical vapour deposition, a fragment of one or the product of its earlier exchanges, and the other a co-reactant, etchant, by-product or radical that it may meet. Such reactions run where doses overlap, and are only analogues of those on a surface. The reaction was listed by rule, so the same pair may react faster in another way, and its molecules may never have been made. Each is taken as a monomer, though some, such as BH3 and many of Al's, dimerise. Formulas show which atoms are joined, and no multiple bonds.", "method": {"program": "PySCF 2.15.1, in Gaussian basis sets with density fitting. Elements beyond Kr have scalar-relativistic core potentials, and lighter ones no relativity.", "search": "The learned potential OrbMol-v2 searched each molecule's shapes, conformers and spins. It sought the path from random guesses with the bonds half made, and by drawing the free molecules together, and followed each saddle down on both sides. Isomers of one complex are taken to interconvert freely.", "structures": "The lowest few forms of each molecule and the lowest path's saddles were relaxed in ωB97X-D3(BJ), in def2-TZVP with def2-SVP on C and H. So were that path's intermediates, and the reactants' complex and the deepest one where the potential binds them by over 34 kJ/mol, in one whole spin. That functional also gave the harmonic vibrations (by finite differences), the dipoles, the Mayer bond orders and the Hirshfeld charges, whose free atoms are spherical, spin-restricted Hartree–Fock ones.", "energies": "Single points on those structures in def2-TZVPD, with no counterpoise correction. ωB97M-V is the main method, and each molecule has the spin that is lowest in it. Open shells are unrestricted, and so is a singlet saddle, pair's complex or molecule with a partly filled d shell, where ωB97X-D3(BJ) finds that lower. Those states were tested for stability only in that functional, from which the others start. The d⁰ molecules of Cr, Ru and Os were tested too, unless a doubt says otherwise, but are taken as open shells only where all four functionals prefer that by 8 kJ/mol or more, since exact exchange favours it. Other singlet molecules are restricted and untested. r²SCAN has no exact exchange, and usually puts barriers too low. Spin–orbit coupling is left out, but for the levels of free O, OH and halogen atoms, which are from separate first-order PBE0 runs in our DFT code.", "thermal_terms": "Ideal gases at 1 bar, of rigid rotors with unscaled harmonic vibrations, each in one conformer. The entropy of modes under about 100 cm⁻¹ is damped by Grimme's formula. All the methods share these terms.", "rates": "Transition-state theory from the free reactants over each saddle, with Eckart's tunnelling. That is in series with their meeting, as hard spheres 5 Å across, and with the products' parting, by detailed balance with such a meeting (or for a single product, with its falling apart at kT/h). They're forward rates, in the limit of high pressure, with any complex in a steady state. An error of 10 kJ/mol changes one eightfold at 300 °C. The shared entropies' error can be tenfold too, and isn't in the spread."}, "known_errors": ["Against measurements on small molecules, ωB97M-V missed three of our five marks. Its reaction enthalpies are off by 7 kJ/mol on average (8%) in 27 cases with no transition metal, which passed, and by 20 (24%) in 14 with one, which missed. Its 16 rates of abstraction are off threefold on average, which passed. Its 12 other rates are off twentyfold, and their changes between like cases by 106%, which missed. The worst are its only two of transition metals: Ti(NMe2)4 with NH3 is ten million times too slow, for no known reason, and Fe(CO)4 with H2, which changes spin, 20,000 times too fast. Its 20 activation energies are off by 7 kJ/mol (42%), which missed. In that order CCSD(T), which lacks that Ti case, is off by 6%, 16%, elevenfold, eightfold and 21%. Four more cases have no calculated rate. Nearly all the rates are of silanes and germanes, and none is of Mo, W, Ru, Rh or Ir, nor of an exchange between centres, a silylation, an addition to an oxo or a transfer of O.", "In 47 random cases with a rate, most of them small, a separate search from other random starts gave one over ten times higher in 1 (2%), by 300,000 times, and over ten times lower in 2.", "DFT refines only the potential's lowest saddle for a stage, unless that fails. "], "molecules": {"Mo((CH3)3CN)2(N(CH3)2)2": {"spin": "singlet", "charges_e": ["Mo +0.76"], "dipole_D": 0.44, "symmetry_number": 2}, "SiH4": {"spin": "singlet", "reacting_bonds": ["Si–H 1.48 Å, order 0.96"], "charges_e": ["Si +0.29"], "dipole_D": 0.0, "symmetry_number": 12}, "MoH(SiH3NC(CH3)3)((CH3)3CN)(N(CH3)2)2": {"spin": "singlet", "reacting_bonds": ["Mo–H 1.68 Å, order 0.91", "Si–N 1.78 Å, order 0.87"], "charges_e": ["Mo +0.73", "Si +0.22"], "dipole_D": 5.48, "symmetry_number": 1}}, "the_parted_bond_in_the_product": "Si–H 3.64 Å, order 0.00", "reaction_enthalpy_at_298_K_kJ_mol": {"ωB97M-V": -9.9, "PW6B95-D3(BJ)": -7.3, "PBE0-D3(BJ)": -5.9, "r²SCAN-D4": 2.1, "range": "12.0 kJ/mol, of values near zero", "signs": "differ"}, "of_which_zero_point_kJ_mol": 20.1, "reaction_entropy_at_298_K_J_mol_K": -208.2, "ωB97M-V_reaction_free_energy_at_1_bar_kJ_mol": {"100 °C": 66.8, "200 °C": 86.0, "300 °C": 104.7, "400 °C": 123.1}, "paths": [{"whole_spin": "singlet", "tries": 248, "path": "The lowest found. A lower one may exist.", "stages": [{"saddle_between": "the reactants' complex and the product, by descents on the potential, whose saddle is like this one", "imaginary_mode_cm-1": "167i", "enthalpy_over_the_free_reactants_at_298_K_kJ_mol": {"ωB97M-V": 71.6, "PW6B95-D3(BJ)": 58.6, "PBE0-D3(BJ)": 62.1, "r²SCAN-D4": 65.9, "range": "13.0 kJ/mol, 20% of their mean size", "signs": "agree"}, "of_which_zero_point_kJ_mol": 16.2, "entropy_at_298_K_J_mol_K": -197.7, "parting": ["Si–H 1.60 Å, order 0.59"], "forming": ["Mo–H 1.98 Å, order 0.28", "Si–N 1.93 Å, order 0.63"], "other_bonds_between_the_two": ["Mo–Si 2.84 Å, order 0.20"], "charge_on_the_first_reactants_atoms_e": 0.24, "structure_Å": "Mo 0.00 0.00 0.00; C 2.91 2.24 1.11; H 3.03 2.29 0.02; H 3.33 1.29 1.46; H 3.49 3.06 1.56; C 1.43 2.37 1.51; C 1.29 2.28 3.04; H 1.67 1.32 3.41; H 0.23 2.37 3.34; H 1.86 3.09 3.52; C 0.86 3.70 0.99; H 1.39 4.54 1.45; H 0.96 3.76 -0.10; H -0.21 3.78 1.25; N 0.70 1.28 0.89; C -2.45 1.62 1.87; H -1.45 2.06 1.89; H -2.95 1.93 0.94; H -3.02 2.01 2.73; C -2.36 0.09 1.95; C -1.64 -0.35 3.23; H -2.17 0.01 4.12; H -0.62 0.06 3.24; H -1.58 -1.45 3.27; C -3.80 -0.47 1.93; H -4.38 -0.04 2.76; H -4.30 -0.21 0.98; H -3.81 -1.56 2.03; N -1.63 -0.41 0.77; C -1.29 0.52 -2.69; H -1.94 -0.27 -2.31; H -0.93 0.24 -3.69; H -1.89 1.45 -2.79; N -0.16 0.74 -1.79; C 0.72 1.79 -2.29; H 1.61 1.89 -1.65; H 1.07 1.54 -3.31; H 0.20 2.76 -2.34; C 1.63 -2.48 -0.63; H 1.46 -3.45 -0.13; H 2.69 -2.46 -0.97; H 0.99 -2.42 -1.51; N 1.38 -1.37 0.28; C 2.27 -1.41 1.42; H 3.33 -1.31 1.12; H 2.03 -0.61 2.14; H 2.17 -2.38 1.96; Si -1.82 -2.18 0.02; H -0.78 -1.53 -0.99; H -1.32 -3.51 -0.54; H -2.03 -2.73 1.41; H -3.11 -1.99 -0.69"}]}], "rates": {"°C": [100, 200, 300, 400], "log10_rate_constant_cm3_per_molecule_and_s": {"ωB97M-V": [-26.6, -24.2, -22.6, -21.4], "PW6B95-D3(BJ)": [-24.8, -22.8, -21.4, -20.4], "PBE0-D3(BJ)": [-25.3, -23.2, -21.7, -20.7], "r²SCAN-D4": [-25.9, -23.6, -22.1, -21.0], "range": [1.8, 1.4, 1.2, 1.0]}, "ωB97M-V_log10_chance_per_collision": [-17.3, -14.9, -13.3, -12.2], "ωB97M-V_limited_at_300_°C_by": "a saddle", "ωB97M-V_tunnelling_factor_at_the_highest_saddle": [1.0, 1.0, 1.0, 1.0]}, "doubts": ["A single product has to lose its energy in collisions, so at a reactor's low pressure the rate can be far lower, or the product may fall apart in another way.", "Some of these results are doubtful; see the notes after them."], "notes_on_the_results": {"doubts": ["On the potential the singlet saddle's descent towards the products stops in a strained form, about 35 kJ/mol over them. The way between the two wasn't sought, so the barrier may be higher."]}, "run_times": ["search over shapes, conformers and spins, with the learned potential OrbMol-v2, 2 runs (47 to 52 atoms): 395 to 615 s each on 16 vCPUs (AMD EPYC).", "ωB97X-D3(BJ) relaxations and vibrations, and single points in four functionals, in PySCF, 3 runs (47 to 52 atoms): 3,753 to 21,491 s each on 32 vCPUs (AMD EPYC, Intel Xeon).", "search over shapes, conformers and spins, with the learned potential OrbMol-v2 (5 atoms): 13 s on 4 vCPUs (Intel Xeon).", "ωB97X-D3(BJ) relaxations and vibrations, and single points in four functionals, in PySCF (5 atoms): 24 s on 4 vCPUs (AMD EPYC).", "search for a reaction's path, with the learned potential OrbMol-v2 (52 atoms): 8,434 s on 16 vCPUs (AMD EPYC).", "ωB97X-D3(BJ) saddle search and vibrations, and single points in four functionals, in PySCF (52 atoms): 21,009 s on 32 vCPUs (AMD EPYC).", "search for a reaction's path, with the learned potential OrbMol-v2 (52 atoms): 7,827 s on 32 vCPUs (AMD EPYC)."]}